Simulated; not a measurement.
{"property": "nucleation of a metal on a surface: a small cluster, flat against heaped", "metal": "Ru", "atoms": 5, "substrate": "TiN(111), with a full layer of NH in the places of the next N", "series": ["Ru clusters on TiN(111), with a full layer of NH in the places of the next N, by the number of atoms", "Clusters of 5 atoms on TiN(111), with a full layer of NH in the places of the next N, by the metal", "Clusters of 5 Ru atoms, by the substrate"], "slab": "The slab was cut from the bulk crystal, with 7 atomic layers, of which 4 are Ti. The lowest 3 are held at the bulk's places. A held layer of O covers its back. Its cell has 120 atoms. The full, ordered layer is an idealised ending.", "method": "Plane-wave PAW DFT, with a dipole correction, a 3×3 k-mesh and 0.15 eV of Gaussian smearing, from which the energies are extrapolated to none. r²SCAN+rVV10 (cutoff 570 eV) chose the structures. RPBE (510 eV) and PBEsol (510 eV) relaxed those again wherever they give a value, with no wider search. All are on r²SCAN+rVV10's lattice. In the DFT code each final energy had a search for lower electronic states with collinear spins, which doesn't try every magnetic order. There is no spin–orbit, zero-point or thermal term, and no vibrations were calculated. The free atom is in each method's lowest state, which needn't be the real atom's.", "search": "The learned potentials PET-MAD-S v1.6.0 and PET-OMat-S v1.0.0 (with D3) and a third one relaxed 582 random, grown and altered starts, some of them as deep as the lone adatom, and any that split or came within 4.3 Å of its periodic image was dropped. r²SCAN+rVV10 at 450 eV on a 2×2 k-mesh shifted off Γ began to relax 34 of their low structures, and went on with 14, of which 6 had the full settings. A potential also chose some of the relaxations' steps, but every structure here ends on DFT's own forces (at most 0.06 eV/Å, or 0.08 in the other relaxed methods). RPBE's values for the flat cluster of 3 are from another structure, which another search had chosen, and which is 0.11 eV lower in that method.", "definitions": "A cluster is heaped if an atom sits on top of others, or stands over 1.2 Å above one and clearly further from the slab, so an upright one counts. Any other is called flat, and can be tilted, puckered or even three-dimensional. Either may be a saddle. One under which a bond of the slab has parted counts apart, as reacted. Reactions, alloying and defects weren't searched for. But for their difference, the energies are of the lower of flat and heaped, and a positive binding is a gain.", "known_errors": "This method missed our own marks against measurements. In r²SCAN+rVV10, dimers' binding on metals had a median error of 47% (0.09 eV; always guessing the measured median gives 34%), too strong in 6 of 14, with the right sign in 10 of 11 changes over 0.1 eV. Lone atoms' binding, nearly all on metals, had a median error of 26% (0.53 eV; always guessing the measured median gives 15%), too strong in 21 of 26, with the right sign in 48 of 62 changes over 0.1 eV. Whether the flat cluster of six is the lower gave the observed wetting in 50 of 59 pairs, and wrongly said 'wets' in 9 and 'does not wet' in 0, while guessing that metals alone are wetted gets 50. No nitride, silica or passivated face was among these. A search of twice the effort from another seed, on 25 random pairs of this sort, ended over 0.1 eV lower for 8 of 129 structures and as much higher for 1 (by at most 1.2 eV, or 11% of that one's binding against free atoms). It found 6 forms that the first hadn't, and missed 3. With a denser mesh (and a metal one layer thicker) or a wider sheet, the binding per atom of 12 clusters of four against free atoms moved by at most 0.09 eV (2%). Heaped less flat moved by at most 0.11 eV (10% of its mean size), but for one case whose new search missed the lowest heap, by 2.0 eV.", "doubts": ["Some of these results are doubtful; see the notes after them."], "energies_eV": {"binding per atom, against lone adatoms": {"r²SCAN+rVV10": 0.78, "RPBE": 0.81, "PBEsol": 0.36}, "binding of the last atom, against a lone adatom": {"r²SCAN+rVV10": 1.43, "RPBE": 1.38, "PBEsol": 0.63}, "energy per atom over the bulk metal": {"r²SCAN+rVV10": 2.96, "RPBE": 2.69, "PBEsol": 2.96}, "binding per atom, against free atoms": {"r²SCAN+rVV10": 3.71, "RPBE": 3.28, "PBEsol": 4.81}, "binding against two clusters, of 3 and 2 atoms": {"r²SCAN+rVV10": 3.41, "RPBE": 3.0}}, "agreement_on_the_sign": {"binding per atom, against lone adatoms": "all 3 methods agree"}, "reacted_over_the_lowest_intact_in_r²SCAN+rVV10_eV": -3.69, "structures_in_r²SCAN+rVV10": {"surface_cell_ang": [[10.35, 0.0], [-5.17, 8.96]], "flat": {"shape": "planar", "raised_atoms": 0, "distances_between_neighbours_ang": [2.25, 2.35, 2.36, 2.47], "each_atom's_nearest_in_the_slab_ang": ["N 2.00, N 2.04", "N 2.02, H 2.18", "N 2.02, N 2.04", "N 2.10, N 2.15, N 2.15, H 2.35", "N 2.01, N 2.02"], "heights_over_the_clean_slab's_highest_atom_but_H_ang": [1.4, 2.07, 1.45, 1.37, 1.41], "largest_move_of_a_slab_atom_but_H_ang": 0.27, "bader_charge_e": 1.56, "atoms'_Hirshfeld_moments_muB": [1.0, 0.9, 0.4, -0.7, 0.2], "moment_of_the_cell_muB": 2.0, "work_function_eV": 3.96, "binding_within_the_cluster_lifted_off_and_frozen_eV": 9.39, "binding_of_that_frozen_cluster_to_the_slab_eV": 5.16, "distance_to_its_periodic_image_ang": 4.9, "atoms_from_its_middle_ang": ["Ru -3.84 1.97 -0.14", "Ru -1.71 1.67 0.53", "Ru -0.30 -0.10 -0.09", "Ru 1.97 -1.08 -0.17", "Ru 3.87 -2.47 -0.13"], "nearest_slab_atoms_ang": ["N -4.07 0.45 -1.42", "N 3.74 -4.03 -1.38", "N -1.47 -1.06 -1.42", "N 3.79 -0.83 -1.30", "N -1.32 2.08 -1.41", "N -4.02 3.60 -1.35", "N 1.21 0.60 -1.28", "N 1.12 -2.49 -1.47", "H -0.43 2.48 -1.04", "H 0.56 -2.88 -0.70", "H -3.84 4.28 -0.61", "H 3.65 -4.76 -0.65", "H -4.05 -0.31 -0.72", "H -2.07 -1.53 -0.73", "H 4.22 -0.13 -0.67", "H 1.58 1.37 -0.71", "Ti 2.03 -0.91 -2.67", "Ti 4.64 -2.44 -2.55", "Ti -3.08 2.05 -2.57", "H 6.40 -2.50 -0.48", "Ti -0.56 0.53 -2.60", "H -6.65 2.07 -0.50", "N 6.37 -2.45 -1.50", "N -6.60 2.05 -1.52"]}, "heaped": {"shape": "three-dimensional", "raised_atoms": 3, "distances_between_neighbours_ang": [2.36, 2.46, 2.46, 2.48, 2.48, 2.63, 2.64, 2.65], "each_atom's_nearest_in_the_slab_ang": ["N 1.98, N 2.06, N 2.12", "H 2.88, H 2.88", "N 1.98, N 2.06, N 2.12", "H 2.72, N 3.12", "H 2.72, N 3.11"], "heights_over_the_clean_slab's_highest_atom_but_H_ang": [1.06, 3.06, 1.06, 3.3, 3.3], "largest_move_of_a_slab_atom_but_H_ang": 0.67, "bader_charge_e": 0.59, "atoms'_Hirshfeld_moments_muB": [0.0, 2.5, 0.0, 2.3, 2.3], "moment_of_the_cell_muB": 7.3, "work_function_eV": 3.65, "binding_within_the_cluster_lifted_off_and_frozen_eV": 13.7, "binding_of_that_frozen_cluster_to_the_slab_eV": 4.84, "distance_to_its_periodic_image_ang": 8.0, "atoms_from_its_middle_ang": ["Ru 1.25 0.49 -1.30", "Ru 0.65 -1.12 0.70", "Ru -1.05 -0.83 -1.30", "Ru -1.45 0.14 0.95", "Ru 0.60 1.32 0.95"], "nearest_slab_atoms_ang": ["N -0.57 0.98 -1.92", "N 2.30 -0.99 -2.27", "N -0.29 -2.49 -2.27", "N -2.94 -0.94 -2.24", "N 2.28 2.08 -2.24", "H 2.50 -1.59 -1.46", "H 0.12 -2.96 -1.46", "H -0.96 1.66 -1.26", "H 2.56 2.64 -1.43", "H -3.56 -0.90 -1.43", "Ti -2.07 0.58 -3.42", "Ti 0.53 2.08 -3.43", "Ti 3.10 0.55 -3.33", "Ti 0.58 -1.01 -3.51", "Ti -2.02 -2.41 -3.33", "N -1.18 -0.95 -4.64", "N 1.42 0.54 -4.64", "H -3.00 2.05 -1.34", "H -0.28 3.62 -1.34"]}, "reacted": {"shape": "planar", "distances_between_neighbours_ang": [2.6, 2.6, 2.64, 2.64, 2.85, 2.86, 2.86], "each_atom's_nearest_in_the_slab_ang": ["N 1.91, N 2.05, N 2.05", "H 1.80, N 1.89, N 2.05, N 2.09", "N 2.02, N 2.04, N 2.09", "H 1.80, N 1.89, N 2.05, N 2.09", "N 2.02, N 2.04, N 2.09"], "heights_over_the_clean_slab's_highest_atom_but_H_ang": [0.95, 0.91, 0.74, 0.91, 0.74], "slab_bonds_parted": {"H–N": 1, "N–Ti": 2}, "largest_move_of_a_slab_atom_but_H_ang": 0.89, "bader_charge_e": 1.83, "atoms'_Hirshfeld_moments_muB": [0.3, 0.0, 0.0, 0.0, 0.0], "moment_of_the_cell_muB": 0.4, "work_function_eV": 3.39, "distance_to_its_periodic_image_ang": 5.7, "atoms_from_its_middle_ang": ["Ru 1.06 0.00 0.10", "Ru -1.41 -1.42 0.06", "Ru 0.88 -2.63 -0.11", "Ru -1.41 1.42 0.06", "Ru 0.88 2.63 -0.11"], "nearest_slab_atoms_ang": ["H -1.99 0.00 1.00", "N -0.59 0.00 -0.87", "N 2.50 -1.43 -0.21", "N 2.50 1.43 -0.21", "N -1.00 3.40 -0.27", "N -1.00 -3.40 -0.28", "N 1.80 -4.41 -0.71", "N 1.80 4.41 -0.71", "N -3.36 -1.54 -0.71", "N -3.36 1.54 -0.71", "Ti 0.18 1.48 -2.11", "Ti 0.18 -1.48 -2.11", "H -3.95 1.45 0.11", "H -3.95 -1.45 0.11", "Ti 2.76 -2.88 -1.81", "Ti 2.76 2.89 -1.81", "H 1.93 4.95 0.14", "H 1.93 -4.95 0.14", "Ti 2.84 0.00 -1.82", "Ti 0.10 4.41 -1.87", "Ti 0.10 -4.41 -1.87", "H -1.35 -4.04 0.44", "H -1.35 4.04 0.44", "H 3.25 1.44 0.49", "H 3.25 -1.44 0.49", "Ti -2.46 0.00 -1.91", "Ti -2.42 -3.02 -1.89", "Ti -2.42 3.02 -1.89", "N 1.04 2.99 -3.20", "N 1.04 -2.99 -3.20", "N -1.58 -1.51 -3.16", "N -1.58 1.51 -3.16", "N 1.05 0.00 -3.20"]}}, "lone_adatom": {"binding_against_the_free_atom_eV": {"r²SCAN+rVV10": 2.93, "RPBE": 2.47, "PBEsol": 4.45}, "in_r²SCAN+rVV10": {"each_atom's_nearest_in_the_slab_ang": ["N 2.00, N 2.00, N 2.00"], "heights_over_the_clean_slab's_highest_atom_but_H_ang": [0.86], "largest_move_of_a_slab_atom_but_H_ang": 0.21, "bader_charge_e": 0.42, "atoms'_Hirshfeld_moments_muB": [1.3], "moment_of_the_cell_muB": 1.8, "work_function_eV": 2.59}}, "free_atom's_unpaired_electrons": {"r²SCAN+rVV10": 4.0, "RPBE": 4.0, "PBEsol": 4.0}, "bulk_metal_cohesive_energy_eV": {"r²SCAN+rVV10": 6.67, "RPBE": 5.98, "PBEsol": 7.77}, "clean_slab_in_r²SCAN+rVV10": {"work_function_eV": 2.51}, "other_runs": "Those of the lone adatom, the clean slab and the other references are in this pair's record of two atoms, and each smaller cluster's in its own.", "notes_on_the_results": {"doubts": ["The lone adatom is only metastable. A separate search found one that stretches or opens a bond of the surface, and is more strongly bound by 1.49 eV in r²SCAN+rVV10 (34% of its binding) and 0.59 eV in RPBE (19% of its binding).", "With 5 Ru, a flat structure that was about 1.0 eV lower on the rough settings didn't keep that form as it was relaxed further. So the flat one that is left lies high, and the energies that would rest on it are left out.", "With 2, 3, 4 and 5 Ru a reacted structure lies lower in r²SCAN+rVV10, so the intact ones that the energies use are only metastable."]}, "run_times": ["relaxations with a learned potential, and not DFT, 5 runs (125 atoms): 1 to 42 s each on one shared H100.", "search for a cluster's structures on the learned potential PET-MAD-S v1.6.0 (125 atoms): 807 s on 8 vCPUs (Intel Xeon).", "search for a cluster's structures on the learned potential PET-OMat-S v1.0.0 (125 atoms): 684 s on 8 vCPUs (Intel Xeon).", "r²SCAN+rVV10 points of a first look at a cluster, in the DFT code, 8 runs (125 atoms): 117 to 807 s each on 16 vCPUs (AMD EPYC, Intel Xeon).", "r²SCAN+rVV10 points of a first look at a cluster (first steps chosen on PET-MAD-S v1.6.0, corrected to them), in the DFT code, 9 runs (125 atoms): 126 to 713 s each on 16 vCPUs (AMD EPYC, Intel Xeon).", "r²SCAN+rVV10 points of a first look at a cluster (first steps chosen on PET-OMat-S v1.0.0, corrected to them), in the DFT code, 8 runs (125 atoms): 141 to 535 s each on 16 vCPUs (AMD EPYC, Intel Xeon).", "r²SCAN+rVV10 points that relax a cluster (first steps chosen on PET-OMat-S v1.0.0, corrected to them), in the DFT code, 3 runs (125 atoms): 149 to 595 s each on 16 vCPUs (AMD EPYC, Intel Xeon).", "r²SCAN+rVV10 points that relax a cluster, in the DFT code, 4 runs (125 atoms): 266 to 751 s each on 16 vCPUs (AMD EPYC, Intel Xeon).", "r²SCAN+rVV10 points that relax a cluster (first steps chosen on PET-MAD-S v1.6.0, corrected to them), in the DFT code, 3 runs (125 atoms): 185 to 1,336 s each on 16 vCPUs (AMD EPYC, Intel Xeon).", "r²SCAN+rVV10 points that relax a cluster, with the search for lower states, in the DFT code, 4 runs (125 atoms): 608 to 3,838 s each on 32 vCPUs (AMD EPYC, Intel Xeon).", "r²SCAN+rVV10 points that relax a cluster, with the search for lower states (first steps chosen on PET-MAD-S v1.6.0, corrected to them), in the DFT code, 2 runs (125 atoms): 502 to 873 s each on 32 vCPUs (AMD EPYC).", "search for a cluster's structures at the lone adatom's depth, on the learned potential PET-MAD-S v1.6.0, 3 runs (125 atoms): 103 to 399 s each on 16 vCPUs (AMD EPYC, Intel Xeon).", "search for a cluster's structures at the lone adatom's depth, on the learned potential PET-OMat-S v1.0.0, 3 runs (125 atoms): 179 to 349 s each on 16 vCPUs (AMD EPYC).", "r²SCAN+rVV10 points of a first look at a cluster (first steps chosen on PET-MAD-S v1.6.0, corrected to them), in the DFT code, 5 runs (125 atoms): 28 to 50 s each on one H100.", "r²SCAN+rVV10 points of a first look at a cluster (first steps chosen on PET-OMat-S v1.0.0, corrected to them), in the DFT code, 4 runs (125 atoms): 21 to 26 s each on one H100.", "r²SCAN+rVV10 points that relax a cluster (first steps chosen on PET-OMat-S v1.0.0, corrected to them), in the DFT code (125 atoms): 56 s on one H100.", "r²SCAN+rVV10 points that relax a cluster (first steps chosen on PET-MAD-S v1.6.0, corrected to them), in the DFT code (125 atoms): 30 s on one H100.", "RPBE points that relax a cluster, with the search for lower states, in the DFT code, 2 runs (125 atoms): 435 to 1,042 s each on 32 vCPUs (AMD EPYC, AMD EPYC 9755).", "PBEsol points that relax a cluster, with the search for lower states, in the DFT code, 2 runs (125 atoms): 638 to 786 s each on 32 vCPUs (Intel Xeon).", "r²SCAN+rVV10 single points of a cluster lifted off its slab, with the search for lower states, in the DFT code, 2 runs (5 atoms): 369 to 3,810 s each on 8 vCPUs (AMD EPYC, Intel Xeon)."]}